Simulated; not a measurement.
{"formula": "La4IrTe3", "space_group": "P2/c", "property": "Bader charges", "method": {"name": "r²SCAN+rVV10, with Bader's analysis of the density", "program": "our DFT code", "known_error": "In our tests on over 100 crystals, our DFT code's and VASP's mean charges of an element differed by 0.01 e in the median, and by about 0.3 e at most, in perchlorates, where our DFT code's match a calculation with all the electrons."}, "notes": ["Sites are numbered by element in the order of the structure's list, and are given only where an element's atoms differ by 0.05 e or more.", "A Bader charge is not an oxidation state: in a salt it's usually smaller, and in an alloy it also counts how the atoms share the space.", "Our own script averages the atoms' charges, and gives any maximum of the density on a bond between two like atoms of a non-metal or metalloid to those atoms.", "Electrons between the atoms, as in an electride, count as an atom's unless the density has a maximum there.", "The values leave out spin–orbit coupling."], "caution": "The crystal's structure or ground state is in some doubt; see the notes after the results.", "structure": {"cell": {"a": 7.986, "b": 9.138, "c": 7.617, "beta": 108.96}, "sites": [["La", "4g", 0.2085, 0.1117, 0.0157], ["La", "4g", 0.234, 0.347, 0.4785], ["Ir", "2e", 0, 0.1244, 0.25], ["Te", "2e", 0, 0.6177, 0.25], ["Te", "2f", 0.5, 0.3842, 0.25], ["Te", "2f", 0.5, 0.8785, 0.25]], "relaxed_in": "r²SCAN+rVV10", "starting_structure": "a guess, made by putting other elements into another crystal's structure, and relaxing or resizing it with learned potentials"}, "values": {"mean_charges_e": {"La": 1.53, "Ir": -2.2, "Te": -1.31}, "charges_of_unlike_sites_e": {"La1": 1.48, "La2": 1.59}, "mean_basin_volumes_Å3": {"La": 24.0, "Ir": 36.7, "Te": 43.4}}, "ground_state": {"method": "r²SCAN+rVV10", "program": "our DFT code", "energy_above_hull_meV_per_atom": 6, "magnetic_order": "ferromagnetic", "kind_of_order_is_decided_in_this_method": false}, "notes_on_the_results": {"notes": ["The remaining notes are on the crystal's structure and ground state.", "Learned potentials relaxed some other structures of this formula and put them higher, and DFT didn't calculate them, so one may still be lower.", "The magnetic order is undecided, since a rougher run with opposed spins, which are slight within the atomic spheres, ended near or below parallel spins and wasn't followed up. DFT often gives a metal weak moments that the real one lacks, so this one's may not be real."]}, "run_times": {"this_property": ["Our DFT code, r²SCAN+rVV10 single point with Bader charges (16 atoms, 180 k-points, spin-polarised): 2.2 min on 16 vCPUs (AMD EPYC)."]}}